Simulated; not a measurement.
{"formula": "Ag4SiP8", "space_group": "I4_1/a", "property": "electric field gradients and quadrupole couplings", "method": {"name": "r²SCAN", "program": "dft", "known_error": "In our tests on 74 crystals, 83 quadrupole couplings of various elements lay typically 10% from the measured ones, and within 25% four times in five, though small ones can be far off."}, "notes": ["The gradients are for atoms at rest. Vzz is the tensor's principal value of largest size. A site's number counts its element's sites in the structure's order.", "The remaining notes are on the crystal's structure and ground state.", "The gap in r²SCAN is typically 20 to 30% too narrow, by our tests."], "structure": {"origin_choice": 2, "cell": {"a": 12.703, "c": 6.106}, "sites": [["Ag", "16f", 0.0182, 0.057, 0.6987], ["Si", "4a", 0, 0.25, 0.125], ["P", "16f", 0.084, 0.1347, 0.3469], ["P", "16f", 0.1624, 0.4732, 0.0861]], "relaxed_in": "r²SCAN", "starting_structure": "a guess, made by putting other elements into another crystal's structure, and relaxing or resizing it with learned potentials"}, "values": {"sites": {"Ag": {"Vzz_1e21_V_per_m2": 6.85, "asymmetry": 0.36, "Vzz_axis": "towards a neighbouring P"}, "Si": {"Vzz_1e21_V_per_m2": 0.187, "asymmetry": 0.0}, "P1": {"Vzz_1e21_V_per_m2": 7.75, "asymmetry": 0.57}, "P2": {"Vzz_1e21_V_per_m2": -8.67, "asymmetry": 0.24}}}, "ground_state": {"method": "r²SCAN", "program": "dft", "energy_above_hull_meV_per_atom": 7, "magnetic_order": "none"}, "notes_on_the_results": {"notes": ["By Löwdin's projections, Ag's d orbitals hold 9.82 electrons, and dxy + dx²−y² − (dxz + dyz)/2 − dz² is −0.02, with z along the axis of Vzz. These counts move charge from anions to cations, so they compare only between sites with like neighbours, and to about 0.03 electron. A positive imbalance makes Vzz more positive, but uneven p orbitals, which aren't counted, often outweigh it."]}, "run_times": {"this_property": ["r²SCAN single point with electric field gradients (26 atoms, 81 k-points): 9 s on 16 vCPUs (AMD EPYC).", "r²SCAN single point (26 atoms, 81 k-points): 12 s on 16 vCPUs (AMD EPYC).", "Together these used 5.6 vCPU-minutes."]}}